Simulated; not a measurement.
{"series": "The slip by 1/3[1 -1 0 0] on (0 0 0 1), in the glide set in 6H-SiC, by biaxial strain", "what_changes": "the biaxial strain", "about": "These values are gathered from the members' own records, and the series may have further members that aren't given here. A pair of members is compared in the methods that have both. The methods disagree on it if two put it in opposite orders, each by more than any stated margin, and it's otherwise too close to tell if one is within that margin. Signs are counted likewise. A percentage is null where the mean size is within the margin. Agreement between methods doesn't show that they're right.", "quantities": [{"quantity": "the highest energy on the straight path, in mJ/m²", "methods_and_checks": [{"for": ["−2% of biaxial strain", "+2% of biaxial strain"], "about": "r²SCAN relaxed a member in the DFT code, with plane waves and PAW, and any other functional is a single point on that structure, scaled to its own volume but for HSE06 and TASK. The strain lies in the fault's plane, and the crystal is free along the normal. The energy of slip hasn't been checked against measurements. The effect of strain or of carriers hasn't been checked against measurements."}, {"for": ["none"], "about": "r²SCAN relaxed a member in the DFT code, with plane waves and PAW, and any other functional is a single point on that structure, scaled to its own volume but for HSE06 and TASK. The energy of slip hasn't been checked against measurements."}], "members": [{"member": "−2% of biaxial strain", "r2SCAN": 3434.0, "HSE06": 3518.0, "PBEsol": 3253.0, "LDA": 3362.0}, {"member": "none", "r2SCAN": 3104.0, "HSE06": 3178.0, "PBEsol": 2969.0, "LDA": 3066.0}, {"member": "+2% of biaxial strain", "r2SCAN": 2768.0, "HSE06": 2834.0, "PBEsol": 2668.0, "LDA": 2752.0}], "agreement": {"margin": 5.0, "all methods": {"on_each_member's_sign": {"agree": 3, "disagree": 0}, "on_each_pair's_order": {"agree": 3, "disagree": 0}}, "HSE06 against r2SCAN": {"on_each_member's_sign": {"agree": 3, "disagree": 0}, "on_each_pair's_order": {"agree": 3, "disagree": 0}, "mean_difference": 74.7, "mean_absolute_difference_as_percent_of_the_mean_size": 2.4, "mean_absolute_difference_in_changes_between_members_as_percent_of_their_mean_size": 2.7}, "PBEsol against r2SCAN": {"on_each_member's_sign": {"agree": 3, "disagree": 0}, "on_each_pair's_order": {"agree": 3, "disagree": 0}, "mean_difference": -139.0, "mean_absolute_difference_as_percent_of_the_mean_size": 4.5, "mean_absolute_difference_in_changes_between_members_as_percent_of_their_mean_size": 12.2}, "LDA against r2SCAN": {"on_each_member's_sign": {"agree": 3, "disagree": 0}, "on_each_pair's_order": {"agree": 3, "disagree": 0}, "mean_difference": -42.0, "mean_absolute_difference_as_percent_of_the_mean_size": 1.4, "mean_absolute_difference_in_changes_between_members_as_percent_of_their_mean_size": 8.4}}}]}